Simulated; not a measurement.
{"material": "P6₃/mmc MoTe₂(0001) on I4/mmm Ba₄As₂O(001)", "family": "junctions of semiconductors and insulators", "design": {"substrate": "Ba4As2O", "film": "MoTe2", "fit": 1}, "method": "One abrupt interface between two stoichiometric slabs in vacuum, at 0 K, with the film strained to the substrate. Indices are on the axes of each space group's standard setting. Each crystal was relaxed beforehand in r²SCAN+rVV10 in VASP. The learned potential PET-MAD ranked its faces and endings, and with D3 chose the arrangement, and but for magnetic metals and some other magnets set the film's thinning and inner displacements and each slab's far face, which DFT holds as they are. r²SCAN+rVV10 in our DFT code (PAW, 480 eV, dipole correction) relaxed up to 6 Å on each side of the interface, and the same atoms of each slab alone, for up to three pairs of endings. The values are those of the pair with the highest work of separation less the cost of its two cuts, which is the potential's less what the bare slabs gain in DFT. Band edges are those of the unstrained bulk crystals in HSE06, plus any spin–orbit shift from r²SCAN in VASP, lined up by the atoms' potentials in each slab's middle, and followed to the interface along any field there.", "check_against_measurements": {"summary": "The valence offsets were compared with published measurements on 103 pairs, whatever face was measured, and the conduction offsets on 40, many of them derived from measured gaps. They were 0.91 and 0.93 eV off (root mean square). Half of the valence offsets were within 0.38 eV, but 19 missed by over 1 eV, and the worst by 3.9 eV. Sorted afterwards, those with a face that is said to be made neutral by a partly filled plane, or with a warning of a field, did no better than predicting no change, and those with a gap of over 6 eV were about 1.2 eV off. The work and the dipole are unchecked. About a fifth of the library was added after this comparison: most of its magnets, ordered alloys and semimetals, every crystal of over 24 atoms, and those with Pr, Nd or a noble gas.", "properties": {"valence offset": {"bar": "missed, with a mean error in a change of 0.92 eV, against a bar of 0.35 and 1.76 for predicting no change", "least_change_taken_as_resolved": "0.95 eV"}, "conduction offset": {"bar": "missed, with a mean error in a change of 0.70 eV, against a bar of 0.35 and 1.42 for predicting no change", "least_change_taken_as_resolved": "0.95 eV"}}}, "known_limit": "Our DFT code often warns that a k-mesh, which is shifted off Γ, lacks the crystal's symmetry. For 107 bulk crystals with that warning, the HSE06 gaps were within 0.1 eV of VASP's. Its effect on the slabs is untested.", "warnings": ["Nothing tests how far the two crystals would react in time, or whether this interface could be grown. Other faces, endings or oxygen contents can give very different values."], "caution": "Some of these results are doubtful; see the notes after them.", "substrate": {"formula": "Ba4As2O", "space_group": "I4/mmm", "lattice_lengths_A": [5.136, 5.136, 17.242], "face": "(001)", "cells_in_the_ending": 1, "outer_planes_before_relaxing": "Ba, As at 0.7 Å", "on_the_relaxed_bare_face": "each element's outermost atom lies at a depth of 0.0 Å for Ba, 0.6 Å for As and 2.5 Å for O", "hse06_gap_eV": 1.13, "r2scan_rvv10_gap_without_spin_orbit_coupling_eV": 0.94, "spin_orbit_coupling_included": true, "bare_ionisation_energy_eV": 3.34, "bare_electron_affinity_eV": 2.21}, "film": {"formula": "MoTe2", "space_group": "P6_3/mmc", "lattice_lengths_A": [3.546, 3.546, 14.239], "face": "(0001)", "cells_in_the_ending": 1, "outer_planes_before_relaxing": "Te, Mo at 1.8 Å", "on_the_relaxed_bare_face": "each element's outermost atom lies at a depth of 0.0 Å for Te and 1.8 Å for Mo", "note": "The lattice lengths are the unstrained crystal's, and the bare levels the strained film's.", "hse06_gap_eV": 1.21, "r2scan_rvv10_gap_without_spin_orbit_coupling_eV": 0.9, "spin_orbit_coupling_included": true, "bare_ionisation_energy_eV": 5.15, "bare_electron_affinity_eV": 3.94}, "fit": "12 cells of MoTe₂(0001) on 5 of Ba₄As₂O(001), with [11-20] along [1-10], in 131.9 Å² and 249 atoms; the film is strained by +2.4% and −1.4% in the plane and −0.3% along its normal", "values": {"valence_offset_eV": -0.69, "conduction_offset_eV": -0.61, "work_of_separation_J_per_m2": 0.42, "shortest_distance_across_A": 3.5, "interface_dipole_eV": 1.11, "alignment": "staggered (type II), with the lower conduction edge in MoTe₂ and the higher valence edge in Ba₄As₂O"}, "standard_errors": {}, "definitions": {"valence_offset_eV": "The film's valence edge less the substrate's.", "conduction_offset_eV": "The film's conduction edge less the substrate's.", "work_of_separation_J_per_m2": "The energy to part the interface into two relaxed slabs, with the film still strained.", "shortest_distance_across_A": "The shortest distance between an atom of the substrate and one of the film.", "interface_dipole_eV": "How far joining raises the film's levels against the substrate's, from where a common vacuum level puts them."}, "search": ["the learned potential PET-MAD, with D3's dispersion, relaxed 32 placings, and has a work of separation of 0.49 J/m² for this one", "Ba₄As₂O ends, before relaxing and in one cell of its face, in Ba, As at 0.7 Å", "MoTe₂ ends, before relaxing and in one cell of its face, in Te, Mo at 1.8 Å"], "other_endings": [], "bonding": "shortest distance across 3.50 Å (Te–Ba, the film's atom first); contacts within 1.17 times their covalent radii and 0.7 Å of both atoms' shortest: Te–Ba 9.9 per nm² at 3.50–4.07 Å", "structure": {"cell_A": [[5.136, 5.136, 0.0], [-15.408, 10.272, 0.0], [0.0, 0.0, 64.8]], "symbols": "Ba As Ba Ba O As Ba Ba As Ba Ba O As Ba Ba As Ba Ba O As Ba Ba As Ba Ba O As Ba Ba As Ba Ba O As Ba Ba As Ba Ba O As Ba Ba As Ba Ba O As Ba Ba As Ba Ba O As Ba Ba As Ba Ba O As Ba Ba As Ba Ba O As Ba Ba As Ba Ba O As Ba Ba As Ba Ba O As Ba Ba As Ba Ba O As Ba Ba As Ba Ba O As Ba Ba As Ba Ba O As Ba Te Mo Te Te Mo Te Te Mo Te Te Mo Te Te Mo Te Te Mo Te Te Mo Te Te Mo Te Te Mo Te Te Mo Te Te Mo Te Te Mo Te Te Mo Te Te Mo Te Te Mo Te Te Mo Te Te Mo Te Te Mo Te Te Mo Te Te Mo Te Te Mo Te Te Mo Te Te Mo Te Te Mo Te Te Mo Te Te Mo Te Te Mo Te Te Mo Te Te Mo Te Te Mo Te Te Mo Te Te Mo Te Te Mo Te Te Mo Te Te Mo Te Te Mo Te Te Mo Te Te Mo Te Te Mo Te Te Mo Te Te Mo Te Te Mo Te Te Mo Te Te Mo Te Te Mo Te Te Mo Te Te Mo Te Te Mo Te", "substrate_atoms": 105, "positions_from_the_learned_potential_A": [[-10.27, 10.29, 6.64], [-7.71, 12.84, 7.38], [-7.71, 10.27, 9.62], [-10.28, 12.85, 9.62], [-10.27, 10.28, 9.21], [-7.7, 12.84, 12.11], [-10.27, 10.27, 12.79], [-7.7, 12.84, 15.37], [-10.27, 10.27, 16.05], [-10.27, 12.84, 18.39], [-7.7, 10.27, 18.39], [-7.7, 12.84, 18.39], [-10.27, 10.27, 20.73], [-7.7, 12.84, 21.41], [-10.27, 10.27, 23.99], [-7.7, 12.84, 24.67], [-7.74, 10.32, 26.98], [-10.33, 12.83, 27.02], [-10.3, 10.27, 26.63], [-7.78, 12.82, 29.33], [-10.18, 10.31, 30.31], [-5.13, 5.15, 6.64], [-2.57, 7.7, 7.38], [-2.57, 5.14, 9.62], [-5.14, 7.71, 9.62], [-5.13, 5.14, 9.21], [-2.57, 7.7, 12.11], [-5.14, 5.14, 12.79], [-2.57, 7.7, 15.37], [-5.14, 5.14, 16.05], [-5.14, 7.7, 18.39], [-2.57, 5.14, 18.39], [-2.57, 7.7, 18.39], [-5.14, 5.14, 20.73], [-2.57, 7.7, 21.41], [-5.14, 5.14, 23.99], [-2.57, 7.7, 24.67], [-2.57, 5.05, 27.5], [-5.11, 7.71, 27.08], [-5.18, 5.17, 27.76], [-2.8, 7.89, 29.47], [-5.56, 5.65, 30.29], [-5.13, 10.29, 6.64], [-7.71, 7.7, 7.38], [-7.71, 5.14, 9.62], [-10.28, 7.71, 9.62], [-5.13, 10.28, 9.21], [-7.7, 7.7, 12.11], [-5.14, 10.27, 12.79], [-7.7, 7.7, 15.37], [-5.14, 10.27, 16.05], [-10.27, 7.7, 18.39], [-2.57, 10.27, 18.39], [-7.7, 7.7, 18.39], [-5.14, 10.27, 20.73], [-7.7, 7.7, 21.41], [-5.14, 10.27, 23.99], [-7.7, 7.7, 24.67], [-2.58, 10.27, 27.1], [-10.27, 7.74, 27.04], [-5.15, 10.29, 27.2], [-7.85, 7.9, 29.32], [-5.36, 10.42, 30.04], [0.0, 0.01, 6.64], [2.56, 2.57, 7.38], [-12.84, 10.27, 9.62], [-0.0, 2.57, 9.62], [0.0, 0.0, 9.21], [2.57, 2.57, 12.11], [0.0, 0.0, 12.79], [2.57, 2.57, 15.37], [0.0, 0.0, 16.05], [-0.0, 2.57, 18.39], [-12.84, 10.27, 18.39], [2.57, 2.57, 18.39], [0.0, 0.0, 20.73], [2.57, 2.57, 21.41], [0.0, 0.0, 23.99], [2.57, 2.57, 24.67], [-12.84, 10.18, 27.09], [0.08, 2.53, 27.0], [-10.25, 15.39, 26.68], [-12.68, 12.68, 29.35], [-10.23, 15.28, 30.28], [0.0, 5.15, 6.64], [-2.57, 2.57, 7.38], [2.57, 5.14, 9.62], [-0.0, 7.71, 9.62], [0.0, 5.14, 9.21], [-2.57, 2.57, 12.11], [-0.0, 5.14, 12.79], [-2.57, 2.57, 15.37], [-0.0, 5.14, 16.05], [-0.0, 7.7, 18.39], [2.57, 5.14, 18.39], [-2.57, 2.57, 18.39], [-0.0, 5.14, 20.73], [-2.57, 2.57, 21.41], [-0.0, 5.14, 23.99], [-2.57, 2.57, 24.67], [2.59, 5.2, 27.0], [-0.05, 7.69, 27.62], [0.03, 5.09, 27.64], [-2.25, 2.26, 29.42], [0.46, 4.59, 30.2], [-10.86, 13.52, 58.16], [-11.45, 11.54, 56.37], [-10.86, 13.52, 54.58], [-11.45, 11.54, 51.12], [-10.87, 13.53, 49.33], [-11.45, 11.54, 47.54], [-10.87, 13.53, 44.02], [-11.45, 11.54, 42.23], [-10.87, 13.53, 40.43], [-11.47, 11.56, 36.89], [-10.89, 13.56, 35.11], [-11.48, 11.57, 33.35], [-13.43, 10.95, 58.16], [-8.88, 14.11, 56.37], [-13.43, 10.96, 54.58], [-8.89, 14.11, 51.12], [-13.44, 10.96, 49.33], [-8.88, 14.11, 47.54], [-13.44, 10.96, 44.02], [-8.88, 14.11, 42.23], [-13.44, 10.96, 40.43], [-8.9, 14.13, 36.89], [-13.47, 10.99, 35.11], [-8.89, 14.12, 33.35], [-7.44, 12.67, 58.16], [-8.02, 10.68, 56.37], [-7.44, 12.67, 54.58], [-8.03, 10.69, 51.12], [-7.45, 12.67, 49.33], [-8.03, 10.69, 47.54], [-7.44, 12.67, 44.02], [-8.03, 10.69, 42.23], [-7.44, 12.67, 40.43], [-8.05, 10.72, 36.92], [-7.45, 12.68, 35.11], [-8.02, 10.69, 33.32], [-6.58, 9.24, 58.16], [-7.17, 7.26, 56.37], [-6.58, 9.24, 54.58], [-7.17, 7.26, 51.12], [-6.59, 9.25, 49.33], [-7.17, 7.26, 47.54], [-6.59, 9.25, 44.02], [-7.17, 7.26, 42.23], [-6.59, 9.25, 40.43], [-7.2, 7.3, 36.97], [-6.62, 9.26, 35.16], [-7.17, 7.26, 33.38], [-10.01, 10.1, 58.16], [-10.59, 8.11, 56.37], [-10.01, 10.1, 54.58], [-10.6, 8.12, 51.12], [-10.02, 10.11, 49.33], [-10.6, 8.12, 47.54], [-10.01, 10.1, 44.02], [-10.59, 8.12, 42.23], [-10.01, 10.1, 40.43], [-10.62, 8.15, 36.92], [-10.02, 10.11, 35.11], [-10.6, 8.11, 33.32], [-9.15, 6.67, 58.16], [-4.6, 9.83, 56.37], [-9.15, 6.68, 54.58], [-4.61, 9.83, 51.12], [-9.16, 6.68, 49.33], [-4.6, 9.83, 47.54], [-9.16, 6.68, 44.02], [-4.6, 9.83, 42.23], [-9.16, 6.68, 40.43], [-4.63, 9.86, 36.94], [-9.16, 6.72, 35.16], [-4.59, 9.82, 33.43], [-3.16, 8.39, 58.16], [-3.74, 6.4, 56.37], [-3.16, 8.39, 54.58], [-3.75, 6.41, 51.12], [-3.17, 8.39, 49.33], [-3.75, 6.41, 47.54], [-3.16, 8.39, 44.02], [-3.75, 6.41, 42.23], [-3.16, 8.39, 40.43], [-3.76, 6.42, 37.0], [-3.17, 8.39, 35.2], [-3.77, 6.42, 33.41], [-5.73, 5.82, 58.16], [-1.17, 8.97, 56.37], [-5.73, 5.82, 54.58], [-1.18, 8.98, 51.12], [-5.74, 5.83, 49.33], [-1.18, 8.98, 47.54], [-5.73, 5.82, 44.02], [-1.18, 8.97, 42.23], [-5.73, 5.82, 40.43], [-1.19, 8.99, 37.0], [-5.75, 5.84, 35.21], [-1.19, 8.99, 33.41], [0.27, 7.53, 58.16], [-0.32, 5.55, 56.37], [0.27, 7.53, 54.58], [-0.33, 5.55, 51.12], [0.25, 7.54, 49.33], [-0.32, 5.55, 47.54], [0.26, 7.54, 44.02], [-0.32, 5.55, 42.23], [0.26, 7.54, 40.43], [-0.32, 5.55, 36.95], [0.26, 7.59, 35.2], [-0.38, 5.61, 33.45], [1.12, 4.11, 58.16], [0.54, 2.12, 56.37], [1.12, 4.11, 54.58], [0.53, 2.13, 51.12], [1.11, 4.11, 49.33], [0.53, 2.13, 47.54], [1.12, 4.11, 44.02], [0.53, 2.13, 42.23], [1.12, 4.11, 40.43], [0.52, 2.13, 36.92], [1.1, 4.11, 35.13], [0.48, 2.15, 33.32], [-2.3, 4.96, 58.16], [-2.88, 2.98, 56.37], [-2.3, 4.96, 54.58], [-2.89, 2.98, 51.12], [-2.31, 4.97, 49.33], [-2.89, 2.98, 47.54], [-2.31, 4.97, 44.02], [-2.89, 2.98, 42.23], [-2.31, 4.97, 40.43], [-2.89, 2.99, 36.98], [-2.36, 4.97, 35.2], [-2.93, 3.02, 33.36], [-1.45, 1.54, 58.16], [3.11, 4.69, 56.37], [-1.45, 1.54, 54.58], [3.1, 4.7, 51.12], [-1.46, 1.55, 49.33], [3.1, 4.7, 47.54], [-1.45, 1.54, 44.02], [3.1, 4.69, 42.23], [-1.45, 1.54, 40.43], [3.09, 4.71, 36.92], [-1.49, 1.58, 35.14], [3.07, 4.74, 33.33]], "relaxed_positions_A": [[-10.27, 10.29, 6.64], [-7.71, 12.84, 7.38], [-7.71, 10.27, 9.62], [-10.28, 12.85, 9.62], [-10.27, 10.28, 9.21], [-7.7, 12.84, 12.11], [-10.27, 10.27, 12.79], [-7.7, 12.84, 15.37], [-10.27, 10.27, 16.05], [-10.27, 12.84, 18.39], [-7.7, 10.27, 18.39], [-7.7, 12.84, 18.39], [-10.27, 10.27, 20.73], [-7.7, 12.84, 21.41], [-10.27, 10.27, 23.99], [-7.7, 12.84, 24.67], [-7.72, 10.3, 26.99], [-10.29, 12.82, 27.02], [-10.27, 10.27, 26.73], [-7.72, 12.83, 29.32], [-10.2, 10.25, 30.22], [-5.13, 5.15, 6.64], [-2.57, 7.7, 7.38], [-2.57, 5.14, 9.62], [-5.14, 7.71, 9.62], [-5.13, 5.14, 9.21], [-2.57, 7.7, 12.11], [-5.14, 5.14, 12.79], [-2.57, 7.7, 15.37], [-5.14, 5.14, 16.05], [-5.14, 7.7, 18.39], [-2.57, 5.14, 18.39], [-2.57, 7.7, 18.39], [-5.14, 5.14, 20.73], [-2.57, 7.7, 21.41], [-5.14, 5.14, 23.99], [-2.57, 7.7, 24.67], [-2.57, 5.11, 27.52], [-5.12, 7.7, 27.05], [-5.17, 5.17, 27.72], [-2.79, 7.91, 29.46], [-5.53, 5.58, 30.24], [-5.13, 10.29, 6.64], [-7.71, 7.7, 7.38], [-7.71, 5.14, 9.62], [-10.28, 7.71, 9.62], [-5.13, 10.28, 9.21], [-7.7, 7.7, 12.11], [-5.14, 10.27, 12.79], [-7.7, 7.7, 15.37], [-5.14, 10.27, 16.05], [-10.27, 7.7, 18.39], [-2.57, 10.27, 18.39], [-7.7, 7.7, 18.39], [-5.14, 10.27, 20.73], [-7.7, 7.7, 21.41], [-5.14, 10.27, 23.99], [-7.7, 7.7, 24.67], [-2.56, 10.26, 27.06], [-10.27, 7.72, 26.99], [-5.13, 10.27, 27.23], [-7.84, 7.85, 29.33], [-5.27, 10.4, 29.94], [0.0, 0.01, 6.64], [2.56, 2.57, 7.38], [-12.84, 10.27, 9.62], [-0.0, 2.57, 9.62], [0.0, 0.0, 9.21], [2.57, 2.57, 12.11], [0.0, 0.0, 12.79], [2.57, 2.57, 15.37], [0.0, 0.0, 16.05], [0.0, 2.57, 18.39], [-12.84, 10.27, 18.39], [2.57, 2.57, 18.39], [0.0, 0.0, 20.73], [2.57, 2.57, 21.41], [0.0, 0.0, 23.99], [2.57, 2.57, 24.67], [-12.82, 10.23, 27.04], [0.02, 2.56, 26.99], [-10.28, 15.41, 27.13], [-12.68, 12.68, 29.35], [-10.21, 15.32, 30.02], [0.0, 5.15, 6.64], [-2.57, 2.57, 7.38], [2.57, 5.14, 9.62], [-0.0, 7.71, 9.62], [0.0, 5.14, 9.21], [-2.57, 2.57, 12.11], [0.0, 5.14, 12.79], [-2.57, 2.57, 15.37], [0.0, 5.14, 16.05], [0.0, 7.7, 18.39], [2.57, 5.14, 18.39], [-2.57, 2.57, 18.39], [0.0, 5.14, 20.73], [-2.57, 2.57, 21.41], [0.0, 5.14, 23.99], [-2.57, 2.57, 24.67], [2.57, 5.17, 27.0], [-0.02, 7.7, 27.57], [0.04, 5.09, 27.67], [-2.33, 2.34, 29.45], [0.46, 4.63, 30.17], [-10.87, 13.52, 58.13], [-11.45, 11.54, 56.34], [-10.87, 13.53, 54.56], [-11.46, 11.55, 51.09], [-10.88, 13.53, 49.3], [-11.46, 11.55, 47.51], [-10.88, 13.53, 43.99], [-11.46, 11.54, 42.2], [-10.88, 13.53, 40.41], [-11.48, 11.57, 36.85], [-10.89, 13.56, 35.07], [-11.49, 11.58, 33.3], [-13.44, 10.96, 58.13], [-8.88, 14.11, 56.34], [-13.44, 10.96, 54.56], [-8.89, 14.11, 51.09], [-13.45, 10.96, 49.3], [-8.89, 14.11, 47.51], [-13.44, 10.96, 43.99], [-8.89, 14.11, 42.2], [-13.44, 10.96, 40.41], [-8.91, 14.13, 36.86], [-13.47, 10.98, 35.07], [-8.9, 14.13, 33.28], [-7.45, 12.67, 58.13], [-8.03, 10.68, 56.34], [-7.45, 12.67, 54.56], [-8.04, 10.69, 51.09], [-7.46, 12.68, 49.3], [-8.04, 10.69, 47.51], [-7.45, 12.67, 43.99], [-8.03, 10.69, 42.2], [-7.45, 12.67, 40.41], [-8.06, 10.72, 36.87], [-7.47, 12.69, 35.06], [-8.03, 10.69, 33.29], [-6.59, 9.24, 58.13], [-7.17, 7.26, 56.34], [-6.59, 9.25, 54.56], [-7.18, 7.27, 51.09], [-6.6, 9.25, 49.3], [-7.18, 7.27, 47.51], [-6.6, 9.25, 43.99], [-7.18, 7.26, 42.2], [-6.6, 9.25, 40.41], [-7.21, 7.3, 36.94], [-6.63, 9.25, 35.12], [-7.17, 7.26, 33.34], [-10.01, 10.1, 58.13], [-10.6, 8.11, 56.34], [-10.01, 10.1, 54.56], [-10.61, 8.12, 51.09], [-10.02, 10.11, 49.3], [-10.6, 8.12, 47.51], [-10.02, 10.1, 43.99], [-10.6, 8.12, 42.2], [-10.02, 10.11, 40.41], [-10.64, 8.15, 36.87], [-10.03, 10.12, 35.08], [-10.6, 8.12, 33.29], [-9.16, 6.68, 58.13], [-4.6, 9.83, 56.34], [-9.16, 6.68, 54.56], [-4.61, 9.83, 51.09], [-9.17, 6.68, 49.3], [-4.61, 9.83, 47.51], [-9.16, 6.68, 43.99], [-4.61, 9.83, 42.2], [-9.16, 6.68, 40.41], [-4.64, 9.86, 36.91], [-9.16, 6.72, 35.12], [-4.6, 9.82, 33.39], [-3.17, 8.39, 58.13], [-3.75, 6.4, 56.34], [-3.17, 8.39, 54.56], [-3.76, 6.41, 51.09], [-3.18, 8.4, 49.3], [-3.76, 6.41, 47.51], [-3.17, 8.39, 43.99], [-3.75, 6.41, 42.2], [-3.17, 8.39, 40.41], [-3.77, 6.42, 36.97], [-3.17, 8.39, 35.16], [-3.77, 6.42, 33.39], [-5.73, 5.82, 58.13], [-1.18, 8.97, 56.34], [-5.73, 5.82, 54.56], [-1.19, 8.98, 51.09], [-5.74, 5.83, 49.3], [-1.19, 8.98, 47.51], [-5.74, 5.82, 43.99], [-1.18, 8.98, 42.2], [-5.74, 5.83, 40.41], [-1.2, 8.99, 36.97], [-5.76, 5.85, 35.19], [-1.19, 8.99, 33.39], [0.26, 7.53, 58.13], [-0.32, 5.55, 56.34], [0.26, 7.53, 54.56], [-0.33, 5.55, 51.09], [0.25, 7.54, 49.3], [-0.33, 5.55, 47.51], [0.25, 7.54, 43.99], [-0.33, 5.55, 42.2], [0.25, 7.54, 40.41], [-0.33, 5.56, 36.92], [0.27, 7.59, 35.17], [-0.39, 5.61, 33.42], [1.11, 4.11, 58.13], [0.53, 2.12, 56.34], [1.11, 4.11, 54.56], [0.52, 2.13, 51.09], [1.1, 4.12, 49.3], [0.52, 2.13, 47.51], [1.11, 4.11, 43.99], [0.53, 2.13, 42.2], [1.11, 4.11, 40.41], [0.51, 2.14, 36.88], [1.1, 4.12, 35.1], [0.47, 2.16, 33.3], [-2.31, 4.96, 58.13], [-2.89, 2.98, 56.34], [-2.31, 4.97, 54.56], [-2.9, 2.99, 51.09], [-2.32, 4.97, 49.3], [-2.9, 2.99, 47.51], [-2.32, 4.97, 43.99], [-2.9, 2.98, 42.2], [-2.32, 4.97, 40.41], [-2.9, 2.99, 36.97], [-2.36, 4.96, 35.18], [-2.94, 3.03, 33.33], [-1.45, 1.54, 58.13], [3.1, 4.69, 56.34], [-1.45, 1.54, 54.56], [3.09, 4.7, 51.09], [-1.46, 1.55, 49.3], [3.09, 4.7, 47.51], [-1.46, 1.54, 43.99], [3.1, 4.7, 42.2], [-1.46, 1.55, 40.41], [3.09, 4.71, 36.88], [-1.5, 1.59, 35.11], [3.07, 4.75, 33.3]], "largest_force_eV_per_A": 0.05}, "notes_on_the_results": {"warnings": ["The slab of Ba₄As₂O carries a field, by which its levels are put 0.17 eV higher at the interface than in its middle. The values are less sure for that.", "The joined cell has next to no gap in r²SCAN, so the offsets depend on how the states there are filled."]}, "run_times": ["structure search with the learned potential PET-MAD and D3 (249 atoms): 272 s on 16 vCPUs (AMD EPYC).", "r²SCAN+rVV10 potentials and edges of a bulk crystal in our DFT code, 2 runs (6 to 7 atoms): 4 to 6 s each on 16 vCPUs (AMD EPYC).", "HSE06 band edges of a bulk crystal in our DFT code, 2 runs (6 to 7 atoms): 10 to 31 s each on 16 vCPUs (AMD EPYC, Intel Xeon).", "r²SCAN+rVV10 relaxation of a slab in our DFT code (249 atoms): 3,112 s on 60 vCPUs (Intel Xeon).", "r²SCAN+rVV10 single point of a slab in our DFT code (249 atoms): 1,319 s on 60 vCPUs (Intel Xeon).", "r²SCAN+rVV10 relaxation of a slab in our DFT code, 2 runs (105 to 144 atoms): 226 to 450 s each on 16 vCPUs (Intel Xeon).", "r²SCAN+rVV10 single point of a slab in our DFT code, 2 runs (105 to 144 atoms): 272 to 280 s each on 16 vCPUs (Intel Xeon).", "r²SCAN+rVV10 relaxation of a slab in our DFT code, with no result as it stopped with an error, 2 runs: 1,101 to 1,207 s each on 16 vCPUs (Intel Xeon)."]}